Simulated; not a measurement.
{"formula": "FrInH4", "space_group": "I4_1/amd", "property": "relaxed structure and formation energy", "method": {"name": "r²SCAN", "program": "dft", "known_error": "On compounds other than oxides and halides in our tests, it missed measured formation enthalpies by 0.06 eV per atom and volumes by 1.6% on average."}, "notes": ["A learned potential took the relaxation's first steps, and DFT finished it. No distortion of lower symmetry was looked for, except any that an order of spins or orbitals brings, so the crystal may be unstable against one.", "The values with spin–orbit coupling rest on a further run, with no atom moved. All the others leave it out.", "The hull is built from a list of measured and predicted phases of these elements, in the same method. Most of those were relaxed by a learned potential and then loosely by DFT, which in a few left the potential's cell as it was.", "The formation energy leaves out zero-point energy, which matters with so much hydrogen.", "Our list of phases has no other structure of this formula, so none was compared.", "Nearly all the compounds of Fr from which the hull is built are copies of like elements' compounds, so a missing competing phase is likelier than usual.", "Francium has no stable isotope, so this crystal is radioactive.", "The gap in r²SCAN is typically 20 to 30% too narrow, by our tests."], "structure": {"origin_choice": 2, "cell": {"a": 5.893, "c": 15.111}, "sites": [["Fr", "4a", 0, 0.75, 0.125], ["In", "4b", 0, 0.25, 0.375], ["H", "16h", 0, 0.0008, 0.3095]], "relaxed_in": "r²SCAN", "before_relaxation": {"source": "a guess, made by putting other elements into another crystal's structure, with its cell estimated from like compounds, by learned potentials and a fit to DFT's volumes", "space_group": "I4_1/amd", "origin_choice": 2, "cell": {"a": 5.92, "c": 15.203}, "sites": [["Fr", "4a", 0, 0.75, 0.125], ["In", "4b", 0, 0.25, 0.375], ["H", "16h", 0, 0.0006, 0.3092]]}}, "values": {"formation_energy_eV_per_atom": -0.128, "energy_above_hull_meV_per_atom": 0, "band_gap_eV": 4.46, "gap_is_direct": false, "least_direct_gap_eV": 4.7, "density_g_per_cm3": 4.33, "volume_Å3_per_atom": 21.86, "magnetic_order": "none", "formation_energy_with_spin_orbit_eV_per_atom": -0.13, "band_gap_with_spin_orbit_eV": 4.46, "least_direct_gap_with_spin_orbit_eV": 4.63, "dimensions_of_bonding": 3, "is_polar": false, "nearest_neighbours_Å": {"In–H": 1.77, "Fr–H": 3.16}, "neighbours": {"Fr": "12 H (4 at 3.16 and 8 at 3.44 Å)", "In": "4 H at 1.77 Å [InH₄ tetrahedron]", "H": "1 In at 1.77 Å and 3 Fr (1 at 3.16 and 2 at 3.44 Å)"}, "lowest_mixture_of_other_formulas": [{"formula": "FrInH", "space_group": "R-3m", "share_of_atoms": 0.5, "formation_energy_eV_per_atom": -0.232, "structure_is_by_analogy": true}, {"formula": "H2", "share_of_atoms": 0.5}], "energy_above_that_mixture_meV_per_atom": -12}, "notes_on_the_results": {"notes": ["The formation energy is relative to bcc Fr (a calculated form, as the solid has never been made), tetragonal In and H₂ molecules.", "The relaxed crystal is itself among the listed phases, one built by analogy with a form of CsInH₄.", "No moments survive from a start with parallel spins.", "The band gap is indirect, from a point near k = (0.25, 0.25, 0) to Γ. The least direct gap lies at Γ. Here k is in the reciprocal axes of the conventional cell."]}, "run_times": {"relaxation_and_ground_state": ["The learned potential PET-MAD, first guess at the structure, which DFT may not use (12 atoms): 13 s on 4 vCPUs (AMD EPYC).", "r²SCAN single point, 3 runs (12 atoms): from 7 s (32 k-points) to 25 s (32 k-points, spin-polarised) on 4 vCPUs (Intel Xeon), summing to 43 s.", "r²SCAN relaxation (12 atoms, 32 k-points, 6 steps): 42 s on 4 vCPUs (Intel Xeon).", "r²SCAN single point with band energies, 3 runs (12 atoms, 32 k-points): from 18 s (bands at 10 k-points) to 31 s (bands at 40 k-points) on 4 vCPUs (Intel Xeon), summing to 68 s.", "r²SCAN+SOC single point with band energies (12 atoms, 32 k-points, bands at 10 k-points): 25 s on 16 vCPUs (Intel Xeon).", "Together these used 18 vCPU-minutes."]}}